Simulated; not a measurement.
{"material": "I4₁/a BaMoO₄(001) on Ibam Na₃AgO₂(001)", "family": "junctions of semiconductors and insulators", "design": {"substrate": "Na3AgO2", "film": "BaMoO4", "fit": 1}, "method": "One abrupt interface between two stoichiometric slabs in vacuum, at 0 K, with the film strained to the substrate. Indices are on the axes of each space group's standard setting. Each crystal was relaxed beforehand in r²SCAN+rVV10 in VASP. The learned potential PET-MAD ranked its faces and endings, and with D3 chose the arrangement, and but for magnetic metals and some other magnets set the film's thinning and inner displacements and each slab's far face, which DFT holds as they are. r²SCAN+rVV10 in our DFT code (PAW, 480 eV, dipole correction) relaxed up to 6 Å on each side of the interface, and the same atoms of each slab alone, for up to three pairs of endings. The values are those of the pair with the highest work of separation less the cost of its two cuts, which is the potential's less what the bare slabs gain in DFT. Band edges are those of the unstrained bulk crystals in HSE06, plus any spin–orbit shift from r²SCAN in VASP, lined up by the atoms' potentials in each slab's middle, and followed to the interface along any field there.", "check_against_measurements": {"summary": "The valence offsets were compared with published measurements on 103 pairs, whatever face was measured, and the conduction offsets on 40, many of them derived from measured gaps. They were 0.91 and 0.93 eV off (root mean square). Half of the valence offsets were within 0.38 eV, but 19 missed by over 1 eV, and the worst by 3.9 eV. Sorted afterwards, those with a face that is said to be made neutral by a partly filled plane, or with a warning of a field, did no better than predicting no change, and those with a gap of over 6 eV were about 1.2 eV off. The work and the dipole are unchecked. About a fifth of the library was added after this comparison: most of its magnets, ordered alloys and semimetals, every crystal of over 24 atoms, and those with Pr, Nd or a noble gas.", "properties": {"valence offset": {"bar": "missed, with a mean error in a change of 0.92 eV, against a bar of 0.35 and 1.76 for predicting no change", "least_change_taken_as_resolved": "0.95 eV"}, "conduction offset": {"bar": "missed, with a mean error in a change of 0.70 eV, against a bar of 0.35 and 1.42 for predicting no change", "least_change_taken_as_resolved": "0.95 eV"}}}, "known_limit": "Our DFT code often warns that a k-mesh, which is shifted off Γ, lacks the crystal's symmetry. For 107 bulk crystals with that warning, the HSE06 gaps were within 0.1 eV of VASP's. Its effect on the slabs is untested.", "warnings": ["Nothing tests how far the two crystals would react in time, or whether this interface could be grown. Other faces, endings or oxygen contents can give very different values."], "caution": "Some of these results are doubtful; see the notes after them.", "substrate": {"formula": "Na3AgO2", "space_group": "Ibam", "lattice_lengths_A": [5.398, 10.775, 5.832], "face": "(001)", "cells_in_the_ending": 1, "outer_planes_before_relaxing": "Na₃, Ag₂O₄ at 1.5 Å, Na₆ at 2.9 Å (the cut goes through a plane of Na₆, and leaves it partly filled, with Na₃)", "on_the_relaxed_bare_face": "each element's outermost atom lies at a depth of 0.0 Å for Na, 1.1 Å for Ag and 1.2 Å for O", "hse06_gap_eV": 2.29, "r2scan_rvv10_gap_without_spin_orbit_coupling_eV": 1.51, "spin_orbit_coupling_included": true, "bare_ionisation_energy_eV": 2.64, "bare_electron_affinity_eV": 0.35}, "film": {"formula": "BaMoO4", "space_group": "I4_1/a", "lattice_lengths_A": [5.588, 5.588, 12.626], "face": "(001)", "cells_in_the_ending": 1, "outer_planes_before_relaxing": "O₂, BaMo at 1.0 Å, O₂ at 2.0 Å", "on_the_relaxed_bare_face": "each element's outermost atom lies at a depth of 0.0 Å for O, 0.9 Å for Ba and 1.0 Å for Mo", "note": "The lattice lengths are the unstrained crystal's, and the bare levels the strained film's.", "hse06_gap_eV": 5.52, "r2scan_rvv10_gap_without_spin_orbit_coupling_eV": 4.45, "spin_orbit_coupling_included": true, "bare_ionisation_energy_eV": 7.95, "bare_electron_affinity_eV": 2.43}, "fit": "2 cells of BaMoO₄(001) on 1 of Na₃AgO₂(001), with [100] along [100], in 58.2 Å² and 168 atoms; the film is strained by −3.4% and −3.6% in the plane and +3.9% along its normal", "values": {"valence_offset_eV": -2.77, "conduction_offset_eV": 0.46, "work_of_separation_J_per_m2": 0.63, "shortest_distance_across_A": 2.19, "interface_dipole_eV": 2.54, "alignment": "straddling (type I), with the lower conduction edge in Na₃AgO₂ and the higher valence edge in Na₃AgO₂"}, "standard_errors": {}, "definitions": {"valence_offset_eV": "The film's valence edge less the substrate's.", "conduction_offset_eV": "The film's conduction edge less the substrate's.", "work_of_separation_J_per_m2": "The energy to part the interface into two relaxed slabs, with the film still strained.", "shortest_distance_across_A": "The shortest distance between an atom of the substrate and one of the film.", "interface_dipole_eV": "How far joining raises the film's levels against the substrate's, from where a common vacuum level puts them."}, "search": ["the learned potential PET-MAD, with D3's dispersion, relaxed 32 placings, and has a work of separation of 0.73 J/m² for this one", "Na₃AgO₂ ends, before relaxing and in one cell of its face, in Na₃, Ag₂O₄ at 1.5 Å, Na₆ at 2.9 Å (the cut goes through a plane of Na₆, and leaves it partly filled, with Na₃)", "BaMoO₄ ends, before relaxing and in one cell of its face, in O₂, BaMo at 1.0 Å, O₂ at 2.0 Å"], "other_endings": [], "bonding": "shortest distance across 2.19 Å (O–Na, the film's atom first); contacts within 1.17 times their covalent radii and 0.7 Å of both atoms' shortest: O–Na 10.3 per nm² at 2.19–2.39 Å, Ba–O 3.4 per nm² at 2.72–2.74 Å, Ba–Ag 3.4 per nm² at 3.42–4.14 Å", "structure": {"cell_A": [[5.398, 0.0, 0.0], [0.0, 10.775, 0.0], [0.0, 0.0, 56.0]], "symbols": "Na Na Na Ag Ag O O O O Na Na Na Na Na Na Ag Ag O O O O Na Na Na Na Na Na Ag Ag O O O O Na Na Na Na Na Na Ag Ag O O O O Na Na Na Na Na Na Ag Ag O O O O Na Na Na Na Na Na Ag Ag O O O O Na Na Na Na Na Na Ag Ag O O O O Na Na Na Na Na Na Ag Ag O O O O Na Na Na O O Ba Mo O O O O Ba Mo O O O O Ba Mo O O O O Ba Mo O O O O Ba Mo O O O O Ba Mo O O O O Ba Mo O O O O Ba Mo O O O O Ba Mo O O O O Ba Mo O O O O Ba Mo O O O O Ba Mo O O", "substrate_atoms": 96, "positions_from_the_learned_potential_A": [[2.69, 5.38, 6.65], [0.51, 8.64, 6.79], [4.89, 2.13, 6.79], [2.7, 10.77, 7.78], [5.4, 5.38, 7.82], [1.22, 1.41, 7.95], [4.18, 9.36, 7.96], [3.95, 3.95, 7.87], [1.44, 6.82, 7.87], [0.0, 10.77, 9.29], [2.7, 5.38, 9.4], [0.06, 2.81, 9.39], [2.72, 2.58, 9.21], [5.34, 7.96, 9.39], [2.68, 8.19, 9.21], [5.4, 5.39, 10.78], [2.7, 10.77, 10.75], [3.9, 6.83, 10.78], [1.5, 3.94, 10.78], [1.22, 9.3, 10.76], [4.18, 1.47, 10.76], [2.7, 5.39, 12.22], [0.0, 0.0, 12.22], [2.7, 8.19, 12.22], [0.0, 7.97, 12.22], [2.7, 2.59, 12.22], [0.0, 2.8, 12.22], [2.7, 0.0, 13.68], [0.0, 5.39, 13.68], [1.21, 1.46, 13.68], [4.19, 9.31, 13.68], [3.91, 3.93, 13.68], [1.49, 6.85, 13.68], [0.0, 0.0, 15.14], [2.7, 5.39, 15.14], [0.0, 2.8, 15.14], [2.7, 2.59, 15.14], [0.0, 7.97, 15.14], [2.7, 8.19, 15.14], [0.0, 5.39, 16.6], [2.7, 0.0, 16.6], [3.91, 6.85, 16.6], [1.49, 3.93, 16.6], [1.21, 9.31, 16.6], [4.19, 1.46, 16.6], [2.7, 5.39, 18.05], [0.0, 0.0, 18.05], [2.7, 8.19, 18.05], [0.0, 7.97, 18.05], [2.7, 2.59, 18.05], [0.0, 2.8, 18.05], [2.7, 0.0, 19.51], [0.0, 5.39, 19.51], [1.21, 1.46, 19.51], [4.19, 9.31, 19.51], [3.91, 3.93, 19.51], [1.49, 6.85, 19.51], [0.0, 0.0, 20.97], [2.7, 5.39, 20.97], [0.0, 2.8, 20.97], [2.7, 2.59, 20.97], [0.0, 7.97, 20.97], [2.7, 8.19, 20.97], [0.0, 5.39, 22.43], [2.7, 0.0, 22.43], [3.91, 6.85, 22.43], [1.49, 3.93, 22.43], [1.21, 9.31, 22.43], [4.19, 1.46, 22.43], [2.7, 5.39, 23.89], [0.0, 0.0, 23.89], [2.7, 8.19, 23.89], [0.0, 7.97, 23.89], [2.7, 2.59, 23.89], [0.0, 2.8, 23.89], [2.7, 10.77, 25.29], [0.0, 5.39, 25.37], [1.21, 1.45, 25.28], [4.19, 9.32, 25.29], [3.92, 3.93, 25.3], [1.48, 6.85, 25.32], [0.0, 0.0, 26.68], [2.7, 5.4, 26.94], [5.35, 2.83, 26.92], [2.65, 2.63, 26.67], [0.05, 7.94, 26.97], [2.75, 8.15, 26.69], [5.39, 5.38, 28.36], [2.72, 0.02, 28.16], [3.94, 6.8, 28.21], [1.45, 3.98, 28.12], [1.29, 9.4, 28.11], [4.14, 1.42, 28.14], [0.06, 0.06, 29.42], [2.79, 8.18, 29.4], [2.7, 2.75, 29.37], [4.15, 7.56, 49.35], [1.6, 8.89, 49.34], [0.2, 0.16, 48.39], [2.88, 8.24, 48.34], [2.2, 6.93, 47.35], [3.57, 9.58, 47.39], [0.82, 9.55, 46.11], [4.95, 6.94, 46.12], [2.89, 0.16, 45.11], [0.19, 8.24, 45.11], [4.29, 8.87, 44.1], [1.49, 7.6, 44.1], [1.49, 10.3, 42.85], [4.28, 6.17, 42.85], [2.89, 8.23, 41.84], [0.19, 0.15, 41.83], [4.93, 9.65, 40.81], [0.85, 6.82, 40.81], [3.54, 6.82, 39.58], [2.23, 9.65, 39.58], [0.19, 8.23, 38.56], [2.89, 0.15, 38.56], [1.59, 6.17, 37.54], [4.19, 10.3, 37.54], [4.19, 7.6, 36.29], [1.59, 8.86, 36.3], [0.2, 0.15, 35.39], [2.88, 8.23, 35.29], [2.23, 6.94, 34.25], [3.52, 9.55, 34.28], [0.82, 9.65, 33.07], [4.85, 7.03, 32.96], [2.91, 0.22, 32.15], [0.21, 8.35, 32.05], [4.45, 9.12, 30.95], [1.6, 7.71, 31.19], [4.15, 2.18, 49.35], [1.6, 3.5, 49.34], [0.2, 5.55, 48.39], [2.88, 2.85, 48.34], [2.2, 1.54, 47.35], [3.57, 4.19, 47.39], [0.82, 4.17, 46.11], [4.95, 1.55, 46.12], [2.89, 5.54, 45.11], [0.19, 2.85, 45.11], [4.29, 3.48, 44.1], [1.49, 2.22, 44.1], [1.49, 4.91, 42.85], [4.28, 0.78, 42.85], [2.89, 2.85, 41.84], [0.19, 5.54, 41.83], [4.93, 4.27, 40.81], [0.85, 1.43, 40.81], [3.54, 1.43, 39.58], [2.23, 4.26, 39.58], [0.19, 2.85, 38.56], [2.89, 5.54, 38.56], [1.59, 0.78, 37.54], [4.19, 4.91, 37.54], [4.19, 2.22, 36.29], [1.59, 3.48, 36.3], [0.19, 5.54, 35.28], [2.9, 2.87, 35.29], [2.22, 1.58, 34.27], [3.48, 4.2, 34.26], [0.74, 4.23, 32.57], [4.93, 1.64, 33.27], [2.94, 5.54, 31.9], [0.02, 2.73, 31.98], [3.88, 3.09, 31.2], [1.07, 1.77, 30.92]], "relaxed_positions_A": [[2.69, 5.38, 6.65], [0.51, 8.64, 6.79], [4.89, 2.13, 6.79], [2.7, 10.77, 7.78], [5.4, 5.38, 7.82], [1.22, 1.41, 7.95], [4.18, 9.36, 7.96], [3.95, 3.95, 7.87], [1.44, 6.82, 7.87], [0.0, 10.77, 9.29], [2.7, 5.38, 9.4], [0.06, 2.81, 9.39], [2.72, 2.58, 9.21], [5.34, 7.96, 9.39], [2.68, 8.19, 9.21], [5.4, 5.39, 10.78], [2.7, 10.77, 10.75], [3.9, 6.83, 10.78], [1.5, 3.94, 10.78], [1.22, 9.3, 10.76], [4.18, 1.47, 10.76], [2.7, 5.39, 12.22], [0.0, 0.0, 12.22], [2.7, 8.19, 12.22], [0.0, 7.97, 12.22], [2.7, 2.59, 12.22], [0.0, 2.8, 12.22], [2.7, 0.0, 13.68], [0.0, 5.39, 13.68], [1.21, 1.46, 13.68], [4.19, 9.31, 13.68], [3.91, 3.93, 13.68], [1.49, 6.85, 13.68], [0.0, 0.0, 15.14], [2.7, 5.39, 15.14], [0.0, 2.8, 15.14], [2.7, 2.59, 15.14], [0.0, 7.97, 15.14], [2.7, 8.19, 15.14], [0.0, 5.39, 16.6], [2.7, 0.0, 16.6], [3.91, 6.85, 16.6], [1.49, 3.93, 16.6], [1.21, 9.31, 16.6], [4.19, 1.46, 16.6], [2.7, 5.39, 18.05], [0.0, 0.0, 18.05], [2.7, 8.19, 18.05], [0.0, 7.97, 18.05], [2.7, 2.59, 18.05], [0.0, 2.8, 18.05], [2.7, 0.0, 19.51], [0.0, 5.39, 19.51], [1.21, 1.46, 19.51], [4.19, 9.31, 19.51], [3.91, 3.93, 19.51], [1.49, 6.85, 19.51], [0.0, 0.0, 20.97], [2.7, 5.39, 20.97], [0.0, 2.8, 20.97], [2.7, 2.59, 20.97], [0.0, 7.97, 20.97], [2.7, 8.19, 20.97], [0.0, 5.39, 22.43], [2.7, 0.0, 22.43], [3.91, 6.85, 22.43], [1.49, 3.93, 22.43], [1.21, 9.31, 22.43], [4.19, 1.46, 22.43], [2.7, 5.39, 23.89], [0.0, 0.0, 23.89], [2.7, 8.19, 23.89], [0.0, 7.97, 23.89], [2.7, 2.59, 23.89], [0.0, 2.8, 23.89], [2.71, 10.78, 25.28], [0.01, 5.4, 25.4], [1.24, 1.5, 25.34], [4.18, 9.29, 25.34], [3.93, 3.96, 25.37], [1.48, 6.84, 25.38], [0.01, 0.02, 26.65], [2.72, 5.41, 26.92], [5.45, 2.9, 27.04], [2.74, 2.64, 26.7], [-0.01, 7.93, 27.04], [2.69, 8.16, 26.72], [5.42, 5.42, 28.49], [2.72, 0.03, 28.08], [3.82, 6.71, 28.47], [1.62, 4.13, 28.48], [1.28, 9.41, 28.09], [4.17, 1.41, 28.09], [0.04, 0.04, 29.44], [2.88, 8.43, 29.45], [2.6, 2.43, 29.43], [4.07, 7.52, 49.32], [1.52, 8.85, 49.32], [0.12, 0.12, 48.37], [2.8, 8.2, 48.31], [2.12, 6.89, 47.33], [3.49, 9.54, 47.36], [0.74, 9.52, 46.09], [4.87, 6.9, 46.1], [2.81, 0.12, 45.09], [0.11, 8.2, 45.09], [4.2, 8.83, 44.07], [1.41, 7.56, 44.07], [1.41, 10.26, 42.83], [4.2, 6.13, 42.83], [2.81, 8.19, 41.81], [0.11, 0.11, 41.81], [4.85, 9.62, 40.78], [0.77, 6.78, 40.79], [3.46, 6.78, 39.56], [2.15, 9.61, 39.56], [0.11, 8.19, 38.53], [2.81, 0.11, 38.53], [1.51, 6.13, 37.52], [4.11, 10.26, 37.51], [4.11, 7.56, 36.27], [1.51, 8.82, 36.27], [0.11, 0.11, 35.35], [2.8, 8.18, 35.26], [2.16, 6.91, 34.25], [3.48, 9.49, 34.26], [0.78, 9.44, 33.17], [4.72, 6.89, 32.66], [2.81, 0.13, 32.21], [0.15, 8.28, 31.99], [4.46, 9.23, 30.93], [1.54, 7.76, 31.05], [4.07, 2.14, 49.32], [1.52, 3.47, 49.32], [0.12, 5.51, 48.37], [2.8, 2.81, 48.31], [2.12, 1.5, 47.33], [3.49, 4.15, 47.36], [0.74, 4.13, 46.09], [4.87, 1.51, 46.1], [2.81, 5.5, 45.09], [0.11, 2.81, 45.09], [4.2, 3.44, 44.07], [1.41, 2.18, 44.07], [1.41, 4.87, 42.83], [4.2, 0.74, 42.83], [2.81, 2.81, 41.81], [0.11, 5.5, 41.81], [4.85, 4.23, 40.78], [0.77, 1.4, 40.79], [3.46, 1.39, 39.56], [2.15, 4.22, 39.56], [0.11, 2.81, 38.53], [2.81, 5.5, 38.53], [1.51, 0.74, 37.52], [4.11, 4.87, 37.51], [4.11, 2.18, 36.27], [1.51, 3.44, 36.27], [0.11, 5.5, 35.11], [2.81, 2.82, 35.26], [2.12, 1.53, 34.25], [3.41, 4.12, 34.25], [0.83, 4.13, 32.46], [4.82, 1.64, 33.26], [2.74, 5.43, 30.62], [-0.01, 2.68, 31.95], [3.92, 3.08, 31.06], [1.02, 1.63, 30.92]], "largest_force_eV_per_A": 0.05}, "notes_on_the_results": {"warnings": ["Na₃AgO₂'s bare levels, and so the dipole, are those of its partly filled plane, and may be far from a real surface's. So may the line-up, where the crystals hardly bond.", "In the slab of BaMoO₄, the elements' potentials have shifted from the bulk's by amounts that differ by 0.28 eV, and their mean places its edges.", "The joined cell has rearranged, moving an atom of Ba in BaMoO₄ by 1.4 Å, and another search could end elsewhere."]}, "run_times": ["structure search with the learned potential PET-MAD and D3 (168 atoms): 488 s on 16 vCPUs (AMD EPYC).", "r²SCAN+rVV10 potentials and edges of a bulk crystal in our DFT code, 2 runs (12 atoms): 6 to 8 s each on 16 vCPUs (AMD EPYC).", "HSE06 band edges of a bulk crystal in our DFT code, 2 runs (12 atoms): 9 to 28 s each on 16 vCPUs (AMD EPYC, Intel Xeon).", "r²SCAN+rVV10 relaxation of a slab in our DFT code, 3 runs (72 to 168 atoms): 49 to 1,337 s each on 16 vCPUs (AMD EPYC).", "r²SCAN+rVV10 single point of a slab in our DFT code, 3 runs (72 to 168 atoms): 26 to 200 s each on 16 vCPUs (AMD EPYC, Intel Xeon)."]}